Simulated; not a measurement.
{"material": "Fm-3m PbF₂(111) on P6₃/mmc WSe₂(0001)", "family": "junctions of semiconductors and insulators", "design": {"substrate": "WSe2", "film": "PbF2", "fit": 1}, "method": "One abrupt interface between two stoichiometric slabs in vacuum, at 0 K, with the film strained to the substrate. Indices are on the axes of each space group's standard setting. Each crystal was relaxed beforehand in r²SCAN+rVV10 in VASP. The learned potential PET-MAD ranked its faces and endings, and with D3 chose the arrangement, and but for magnetic metals and some other magnets set the film's thinning and inner displacements and each slab's far face, which DFT holds as they are. r²SCAN+rVV10 in our DFT code (PAW, 480 eV, dipole correction) relaxed up to 6 Å on each side of the interface, and the same atoms of each slab alone, for up to three pairs of endings. The values are those of the pair with the highest work of separation less the cost of its two cuts, which is the potential's less what the bare slabs gain in DFT. Band edges are those of the unstrained bulk crystals in HSE06, plus any spin–orbit shift, lined up by the atoms' potentials in each slab's middle, and followed to the interface along any field there. The spin–orbit shifts of PbF₂ are HSE06's own, on that build. They're how far the whole zone's edges move, against the mean potential, when the coupling is turned on. The spin–orbit shifts of WSe₂ are from r²SCAN in VASP.", "check_against_measurements": {"summary": "The valence offsets were compared with published measurements on 103 pairs, whatever face was measured, and the conduction offsets on 40, many of them derived from measured gaps. They were 0.91 and 0.93 eV off (root mean square). Half of the valence offsets were within 0.38 eV, but 19 missed by over 1 eV, and the worst by 3.9 eV. Sorted afterwards, those with a face that is said to be made neutral by a partly filled plane, or with a warning of a field, did no better than predicting no change, and those with a gap of over 6 eV were about 1.2 eV off. The work and the dipole are unchecked. About a fifth of the library was added after this comparison: most of its magnets, ordered alloys and semimetals, every crystal of over 24 atoms, and those with Pr, Nd or a noble gas.", "properties": {"valence offset": {"bar": "missed, with a mean error in a change of 0.92 eV, against a bar of 0.35 and 1.76 for predicting no change", "least_change_taken_as_resolved": "0.95 eV"}, "conduction offset": {"bar": "missed, with a mean error in a change of 0.70 eV, against a bar of 0.35 and 1.42 for predicting no change", "least_change_taken_as_resolved": "0.95 eV"}}}, "known_limit": "Our DFT code often warns that a k-mesh, which is shifted off Γ, lacks the crystal's symmetry. For 107 bulk crystals with that warning, the HSE06 gaps were within 0.1 eV of VASP's. Its effect on the slabs is untested.", "warnings": ["Nothing tests how far the two crystals would react in time, or whether this interface could be grown. Other faces, endings or oxygen contents can give very different values."], "caution": "Some of these results are doubtful; see the notes after them.", "substrate": {"formula": "WSe2", "space_group": "P6_3/mmc", "lattice_lengths_A": [3.299, 3.299, 13.083], "face": "(0001)", "cells_in_the_ending": 1, "outer_planes_before_relaxing": "Se, W at 1.7 Å", "on_the_relaxed_bare_face": "each element's outermost atom lies at a depth of 0.0 Å for Se and 1.7 Å for W", "hse06_gap_eV": 1.4, "r2scan_rvv10_gap_without_spin_orbit_coupling_eV": 1.12, "spin_orbit_coupling_included": true, "bare_ionisation_energy_eV": 5.12, "bare_electron_affinity_eV": 3.72}, "film": {"formula": "PbF2", "space_group": "Fm-3m", "lattice_lengths_A": [5.894, 5.894, 5.894], "face": "(111)", "cells_in_the_ending": 1, "outer_planes_before_relaxing": "F, Pb at 0.9 Å, F at 1.7 Å", "on_the_relaxed_bare_face": "each element's outermost atom lies at a depth of 0.0 Å for F and 0.4 Å for Pb", "note": "The lattice lengths are the unstrained crystal's, and the bare levels the strained film's.", "hse06_gap_eV": 5.32, "r2scan_rvv10_gap_without_spin_orbit_coupling_eV": 4.88, "spin_orbit_coupling_included": true, "bare_ionisation_energy_eV": 7.15, "bare_electron_affinity_eV": 1.83}, "fit": "4 cells of PbF₂(111) on 7 of WSe₂(0001), with [1-10] along [5-4-10], in 66.0 Å² and 156 atoms; the film is strained by +4.7% and +4.7% in the plane and −4.8% along its normal", "values": {"valence_offset_eV": -1.96, "conduction_offset_eV": 1.97, "work_of_separation_J_per_m2": 0.3, "shortest_distance_across_A": 3.24, "interface_dipole_eV": 0.08, "alignment": "straddling (type I), with the lower conduction edge in WSe₂ and the higher valence edge in WSe₂"}, "standard_errors": {}, "definitions": {"valence_offset_eV": "The film's valence edge less the substrate's.", "conduction_offset_eV": "The film's conduction edge less the substrate's.", "work_of_separation_J_per_m2": "The energy to part the interface into two relaxed slabs, with the film still strained.", "shortest_distance_across_A": "The shortest distance between an atom of the substrate and one of the film.", "interface_dipole_eV": "How far joining raises the film's levels against the substrate's, from where a common vacuum level puts them."}, "search": ["the learned potential PET-MAD, with D3's dispersion, relaxed 32 placings, and has a work of separation of 0.29 J/m² for this one", "WSe₂ ends, before relaxing and in one cell of its face, in Se, W at 1.7 Å", "PbF₂ ends, before relaxing and in one cell of its face, in F, Pb at 0.9 Å, F at 1.7 Å"], "other_endings": [], "bonding": "shortest distance across 3.24 Å (F–Se, the film's atom first); contacts within 1.17 times their covalent radii and 0.7 Å of both atoms' shortest: none", "structure": {"cell_A": [[-1.65, 8.572, 0.0], [-6.599, -5.715, 0.0], [0.0, 0.0, 57.6]], "symbols": "Se W Se Se W Se Se W Se Se W Se Se W Se Se W Se Se W Se Se W Se Se W Se Se W Se Se W Se Se W Se Se W Se Se W Se Se W Se Se W Se Se W Se Se W Se Se W Se Se W Se Se W Se Se W Se Se W Se Se W Se Se W Se Se W Se Se W Se Se W Se F Pb F F Pb F F Pb F F Pb F F Pb F F Pb F F Pb F F Pb F F Pb F F Pb F F Pb F F Pb F F Pb F F Pb F F Pb F F Pb F F Pb F F Pb F F Pb F F Pb F F Pb F F Pb F F Pb F F Pb F", "substrate_atoms": 84, "positions_from_the_learned_potential_A": [[-3.29, -1.91, 7.19], [-4.95, -0.96, 8.85], [-3.3, -1.91, 10.51], [-4.95, -0.95, 13.83], [-3.3, -1.9, 15.49], [-4.95, -0.95, 17.16], [-3.3, -1.9, 20.37], [-4.95, -0.95, 22.04], [-3.3, -1.9, 23.7], [-4.98, -0.93, 27.02], [-3.33, -1.89, 28.68], [-4.98, -0.93, 30.34], [-4.94, 0.95, 7.19], [-6.59, 1.9, 8.85], [-4.95, 0.95, 10.51], [-6.6, 1.9, 13.83], [-4.95, 0.95, 15.49], [-6.6, 1.9, 17.16], [-4.95, 0.95, 20.37], [-6.6, 1.9, 22.04], [-4.95, 0.95, 23.7], [-6.63, 1.92, 27.01], [-4.98, 0.97, 28.67], [-6.63, 1.92, 30.33], [-1.64, 0.95, 7.19], [-3.3, 1.9, 8.85], [-1.65, 0.95, 10.51], [-3.3, 1.9, 13.83], [-1.65, 0.95, 15.49], [-3.3, 1.9, 17.16], [-1.65, 0.95, 20.37], [-3.3, 1.9, 22.04], [-1.65, 0.95, 23.7], [-3.33, 1.93, 27.01], [-1.68, 0.97, 28.67], [-3.33, 1.93, 30.33], [-3.29, 3.8, 7.19], [-4.95, 4.76, 8.85], [-3.3, 3.8, 10.51], [-4.95, 4.76, 13.83], [-3.3, 3.81, 15.49], [-4.95, 4.76, 17.16], [-3.3, 3.81, 20.37], [-4.95, 4.76, 22.04], [-3.3, 3.81, 23.7], [-4.99, 4.78, 27.01], [-3.34, 3.83, 28.67], [-4.99, 4.78, 30.33], [-6.59, 3.8, 7.19], [-6.59, -3.82, 8.85], [-6.59, 3.8, 10.51], [-6.6, -3.81, 13.83], [-6.6, 3.81, 15.49], [-6.6, -3.81, 17.16], [-6.6, 3.81, 20.37], [-6.6, -3.81, 22.04], [-6.6, 3.81, 23.7], [-6.63, -3.79, 27.02], [-6.63, 3.82, 28.67], [-6.63, -3.79, 30.34], [-6.59, -1.91, 7.19], [-1.65, 4.76, 8.85], [-6.59, -1.91, 10.51], [-1.65, 4.76, 13.83], [-6.6, -1.9, 15.49], [-1.65, 4.76, 17.16], [-6.6, -1.9, 20.37], [-1.65, 4.76, 22.04], [-6.6, -1.9, 23.7], [-1.68, 4.78, 27.02], [-6.63, -1.89, 28.68], [-1.68, 4.78, 30.34], [-1.64, 6.66, 7.19], [-1.65, -0.96, 8.85], [-1.65, 6.66, 10.51], [-1.65, -0.95, 13.83], [-1.65, 6.67, 15.49], [-1.65, -0.95, 17.16], [-1.65, 6.67, 20.37], [-1.65, -0.95, 22.04], [-1.65, 6.67, 23.7], [-1.68, -0.93, 27.01], [-1.68, 6.69, 28.67], [-1.68, -0.93, 30.34], [-2.53, 3.6, 50.41], [-6.68, -1.69, 50.0], [-1.7, 5.98, 49.18], [-6.66, -1.67, 47.65], [-1.72, 5.95, 46.8], [-2.54, 3.57, 46.02], [-1.72, 5.95, 44.28], [-2.53, 3.57, 43.53], [-6.66, -1.67, 42.78], [-2.54, 3.57, 41.04], [-6.66, -1.67, 40.29], [-1.71, 5.95, 39.54], [-6.66, -1.67, 37.8], [-1.71, 5.96, 37.03], [-2.54, 3.58, 36.2], [-1.68, 5.89, 34.63], [-2.54, 3.62, 33.83], [-6.66, -1.68, 33.3], [-1.7, -0.69, 50.41], [-7.5, 2.6, 50.0], [-0.88, 1.69, 49.18], [-7.49, 2.62, 47.65], [-0.89, 1.67, 46.8], [-1.71, -0.72, 46.02], [-0.89, 1.66, 44.28], [-1.71, -0.72, 43.53], [-7.49, 2.62, 42.78], [-1.72, -0.72, 41.04], [-7.48, 2.62, 40.29], [-0.89, 1.67, 39.54], [-7.49, 2.62, 37.8], [-0.9, 1.67, 37.03], [-1.71, -0.72, 36.21], [-0.84, 1.73, 34.63], [-1.71, -0.73, 33.82], [-7.54, 2.62, 33.42], [-5.83, 0.74, 50.41], [-3.38, 1.17, 50.0], [-5.0, 3.12, 49.18], [-3.36, 1.19, 47.65], [-5.02, 3.1, 46.8], [-5.84, 0.71, 46.02], [-5.01, 3.09, 44.28], [-5.83, 0.71, 43.53], [-3.36, 1.19, 42.78], [-5.84, 0.71, 41.04], [-3.36, 1.19, 40.29], [-5.01, 3.09, 39.54], [-3.36, 1.19, 37.8], [-5.02, 3.1, 37.01], [-5.83, 0.72, 36.18], [-5.01, 3.09, 34.61], [-5.8, 0.69, 33.82], [-3.35, 1.12, 33.48], [-5.0, -3.55, 50.41], [-4.2, 5.46, 50.0], [-4.18, -1.17, 49.18], [-4.19, 5.48, 47.65], [-4.19, -1.19, 46.8], [-5.01, -3.57, 46.02], [-4.19, -1.19, 44.28], [-5.01, -3.57, 43.53], [-4.19, 5.48, 42.78], [-5.01, -3.58, 41.04], [-4.18, 5.47, 40.29], [-4.19, -1.19, 39.54], [-4.19, 5.47, 37.8], [-4.19, -1.2, 37.03], [-5.01, -3.59, 36.18], [-4.28, -1.22, 34.63], [-5.09, -3.58, 33.81], [-4.12, 5.52, 33.43]], "relaxed_positions_A": [[-3.29, -1.91, 7.19], [-4.95, -0.96, 8.85], [-3.3, -1.91, 10.51], [-4.95, -0.95, 13.83], [-3.3, -1.9, 15.49], [-4.95, -0.95, 17.16], [-3.3, -1.9, 20.37], [-4.95, -0.95, 22.04], [-3.3, -1.9, 23.7], [-4.97, -0.94, 27.01], [-3.32, -1.89, 28.67], [-4.97, -0.93, 30.34], [-4.94, 0.95, 7.19], [-6.59, 1.9, 8.85], [-4.95, 0.95, 10.51], [-6.6, 1.9, 13.83], [-4.95, 0.95, 15.49], [-6.6, 1.9, 17.16], [-4.95, 0.95, 20.37], [-6.6, 1.9, 22.04], [-4.95, 0.95, 23.7], [-6.62, 1.92, 27.0], [-4.97, 0.97, 28.67], [-6.62, 1.92, 30.34], [-1.64, 0.95, 7.19], [-3.3, 1.9, 8.85], [-1.65, 0.95, 10.51], [-3.3, 1.9, 13.83], [-1.65, 0.95, 15.49], [-3.3, 1.9, 17.16], [-1.65, 0.95, 20.37], [-3.3, 1.9, 22.04], [-1.65, 0.95, 23.7], [-3.32, 1.92, 27.0], [-1.67, 0.98, 28.67], [-3.32, 1.93, 30.34], [-3.29, 3.8, 7.19], [-4.95, 4.76, 8.85], [-3.3, 3.8, 10.51], [-4.95, 4.76, 13.83], [-3.3, 3.81, 15.49], [-4.95, 4.76, 17.16], [-3.3, 3.81, 20.37], [-4.95, 4.76, 22.04], [-3.3, 3.81, 23.7], [-4.97, 4.78, 27.0], [-3.32, 3.83, 28.67], [-4.97, 4.77, 30.34], [-6.59, 3.8, 7.19], [-6.59, -3.82, 8.85], [-6.59, 3.8, 10.51], [-6.6, -3.81, 13.83], [-6.6, 3.81, 15.49], [-6.6, -3.81, 17.16], [-6.6, 3.81, 20.37], [-6.6, -3.81, 22.04], [-6.6, 3.81, 23.7], [-6.62, -3.79, 27.01], [-6.62, 3.82, 28.67], [-6.62, -3.79, 30.34], [-6.59, -1.91, 7.19], [-1.65, 4.76, 8.85], [-6.59, -1.91, 10.51], [-1.65, 4.76, 13.83], [-6.6, -1.9, 15.49], [-1.65, 4.76, 17.16], [-6.6, -1.9, 20.37], [-1.65, 4.76, 22.04], [-6.6, -1.9, 23.7], [-1.67, 4.78, 27.01], [-6.62, -1.89, 28.68], [-1.67, 4.78, 30.34], [-1.64, 6.66, 7.19], [-1.65, -0.96, 8.85], [-1.65, 6.66, 10.51], [-1.65, -0.95, 13.83], [-1.65, 6.67, 15.49], [-1.65, -0.95, 17.16], [-1.65, 6.67, 20.37], [-1.65, -0.95, 22.04], [-1.65, 6.67, 23.7], [-1.67, -0.93, 27.01], [-1.67, 6.68, 28.67], [-1.67, -0.93, 30.32], [-2.53, 3.59, 50.33], [-6.68, -1.69, 49.93], [-1.7, 5.98, 49.1], [-6.66, -1.67, 47.57], [-1.72, 5.95, 46.72], [-2.54, 3.57, 45.94], [-1.71, 5.95, 44.2], [-2.53, 3.57, 43.45], [-6.66, -1.67, 42.7], [-2.54, 3.57, 40.96], [-6.66, -1.67, 40.21], [-1.71, 5.95, 39.46], [-6.66, -1.67, 37.72], [-1.7, 5.95, 36.97], [-2.54, 3.58, 36.13], [-1.67, 5.87, 34.57], [-2.54, 3.64, 33.77], [-6.67, -1.69, 33.25], [-1.7, -0.69, 50.33], [-7.5, 2.6, 49.93], [-0.88, 1.69, 49.1], [-7.49, 2.62, 47.57], [-0.89, 1.67, 46.72], [-1.71, -0.72, 45.94], [-0.89, 1.66, 44.2], [-1.71, -0.72, 43.45], [-7.49, 2.62, 42.7], [-1.71, -0.72, 40.96], [-7.48, 2.62, 40.21], [-0.89, 1.66, 39.46], [-7.49, 2.61, 37.72], [-0.9, 1.66, 36.97], [-1.71, -0.73, 36.16], [-0.83, 1.72, 34.58], [-1.7, -0.73, 33.8], [-7.55, 2.63, 33.4], [-5.83, 0.74, 50.33], [-3.38, 1.17, 49.93], [-5.0, 3.12, 49.1], [-3.36, 1.19, 47.57], [-5.01, 3.1, 46.72], [-5.84, 0.71, 45.94], [-5.01, 3.09, 44.2], [-5.83, 0.71, 43.45], [-3.36, 1.19, 42.7], [-5.84, 0.71, 40.96], [-3.36, 1.19, 40.21], [-5.01, 3.09, 39.46], [-3.36, 1.19, 37.72], [-5.02, 3.09, 36.94], [-5.82, 0.71, 36.12], [-5.02, 3.08, 34.55], [-5.76, 0.67, 33.78], [-3.36, 1.11, 33.47], [-5.0, -3.55, 50.33], [-4.2, 5.46, 49.93], [-4.18, -1.17, 49.1], [-4.19, 5.48, 47.57], [-4.19, -1.19, 46.72], [-5.01, -3.57, 45.94], [-4.19, -1.2, 44.2], [-5.01, -3.58, 43.45], [-4.19, 5.47, 42.7], [-5.01, -3.58, 40.96], [-4.18, 5.47, 40.21], [-4.19, -1.19, 39.46], [-4.19, 5.47, 37.72], [-4.18, -1.21, 36.97], [-5.02, -3.59, 36.14], [-4.29, -1.22, 34.58], [-5.1, -3.59, 33.78], [-4.11, 5.51, 33.41]], "largest_force_eV_per_A": 0.052}, "notes_on_the_results": {"warnings": ["The comparison with measurements had no search of the whole zone, and took every spin–orbit shift from r²SCAN, so it doesn't test how the edges of PbF₂ are found here."]}, "run_times": ["structure search with the learned potential PET-MAD and D3 (156 atoms): 322 s on 16 vCPUs (AMD EPYC).", "r²SCAN+rVV10 potentials and edges of a bulk crystal in our DFT code, 2 runs (3 to 6 atoms): 5 to 6 s each on 16 vCPUs (AMD EPYC).", "HSE06 band edges of a bulk crystal in our DFT code, 2 runs (3 to 6 atoms): 6 to 15 s each on 16 vCPUs (AMD EPYC).", "r²SCAN+rVV10 relaxation of a slab in our DFT code, 3 runs (72 to 156 atoms): 36 to 434 s each on 16 vCPUs (AMD EPYC).", "r²SCAN+rVV10 single point of a slab in our DFT code, 3 runs (72 to 156 atoms): 41 to 943 s each on 16 vCPUs (AMD EPYC, Intel Xeon).", "HSE06 band edges of WSe₂, at listed points and over the zone, in our DFT code (6 atoms): 14 s on 16 vCPUs (AMD EPYC).", "HSE06 band edges of PbF₂, at listed points and over the zone, in our DFT code (3 atoms): 8 s on 16 vCPUs (AMD EPYC).", "HSE06 band edges of PbF₂ over the zone, without and with spin–orbit coupling, each started from r²SCAN, in our DFT code (3 atoms): 28 s on 16 vCPUs (Intel Xeon)."]}